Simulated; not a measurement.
{"material": "Fm-3m CoSi₂(110) on Pnma Sb₂S₃(101)", "family": "metals on semiconductors and insulators", "design": {"substrate": "Sb2S3", "film": "CoSi2", "fit": 1}, "method": "One abrupt interface between two stoichiometric slabs in vacuum, at 0 K, with the film strained to the substrate. Indices are on the axes of each space group's standard setting. Each crystal was relaxed beforehand in r²SCAN+rVV10 in VASP. The learned potential PET-MAD ranked its faces and endings, and with D3 chose the arrangement, and but for magnetic metals and some other magnets set the film's thinning and inner displacements and each slab's far face, which DFT holds as they are. r²SCAN+rVV10 in our DFT code (PAW, 480 eV, dipole correction) relaxed up to 6 Å on each side of the interface, and the same atoms of each slab alone, for up to three pairs of endings. The values are those of the pair with the highest work of separation less the cost of its two cuts, which is the potential's less what the bare slabs gain in DFT. Band edges are those of the unstrained bulk crystals in HSE06, plus any spin–orbit shift from r²SCAN in VASP, lined up by the atoms' potentials in each slab's middle, and followed to the interface along any field there.", "check_against_measurements": {"summary": "The barriers were compared with published measurements on 249 pairs, whatever face was measured and with a pair's two barriers related by its measured gap, and were 0.45 eV off for electrons and 0.53 for holes (root mean square), with the largest misses on wide gaps. Their differences between two substrates under one metal beat predicting none, though for electrons only narrowly without the gaps of over 5 eV, but those between two metals on one substrate didn't: they were 0.44 eV off against 0.38, though 70% of those measured at 0.2 eV or more had the right sign. The works were compared with those of 62 pairs, mostly from liquid drops on ceramics or glass and then raised by 28% (the median by which the solid metals' calculated surface energies exceed their liquids' measured surface tensions), and were 0.76 J/m² too high on average, most of all on nitrides, SiC and diamond, and their differences were worse than predicting none (1.04 against 0.54 J/m²). The dipole is unchecked. Where two metals' barriers were calculated to differ by 0.65 eV or more, the measured difference was typically a third of that, so a ranking of metals is the calculation's, and may not hold in real contacts. The 25 electron barriers that were calculated at 0.6 eV or less, with 1.5 eV or more for holes, were 0.5 eV too low on average. About a fifth of the library was added after this comparison: most of its magnets, ordered alloys and semimetals, every crystal of over 24 atoms, and those with Pr, Nd or a noble gas. Eleven electron barriers with those metals, seven of them Cr's, were then 0.77 eV off, or 0.43 without Cr on BN, which was 2.2 eV too low. Three more were stopped unfinished.", "properties": {"electron barrier": {"bar": "missed, with an error in a change of substrate of 0.63 eV, against a bar of 0.40 and 1.31 for predicting no change", "least_change_taken_as_resolved": "0.65 eV"}, "hole barrier": {"bar": "missed, with an error in a change of substrate of 0.80 eV, against a bar of 0.40 and 1.71 for predicting no change", "least_change_taken_as_resolved": "0.8 eV"}}, "failed": {"a barrier's change between two metals on one substrate": "an error of 0.44 eV, against a bar of 0.40 and 0.38 for predicting no change", "work of separation": "an error in a change of 1.04 J/m², against a bar of 0.45 and 0.54 for predicting no change"}}, "known_limit": "Against measurements of liquid metals on crystals with a gap, this method's works of separation did worse than predicting no change. They are those of ideal, clean faces, and can be many times the measured ones, above all on diamond, SiC and nitrides.", "warnings": ["Nothing tests how far the two crystals would react in time, or whether this interface could be grown. Other faces, endings or oxygen contents can give very different values."], "caution": "Some of these results are doubtful; see the notes after them.", "substrate": {"formula": "Sb2S3", "space_group": "Pnma", "lattice_lengths_A": [11.443, 3.839, 11.22], "face": "(101)", "cells_in_the_ending": 1, "outer_planes_before_relaxing": "S, S at 1.3 Å, Sb at 1.7 Å, SbS at 2.1 Å", "on_the_relaxed_bare_face": "each element's outermost atom lies at a depth of 0.0 Å for S and 1.6 Å for Sb", "hse06_gap_eV": 1.78, "r2scan_rvv10_gap_without_spin_orbit_coupling_eV": 1.47, "spin_orbit_coupling_included": true, "bare_ionisation_energy_eV": 6.26, "bare_electron_affinity_eV": 4.47}, "film": {"formula": "CoSi2", "space_group": "Fm-3m", "lattice_lengths_A": [5.308, 5.308, 5.308], "face": "(110)", "cells_in_the_ending": 1, "outer_planes_before_relaxing": "CoSi₂, CoSi₂ at 1.9 Å", "on_the_relaxed_bare_face": "each element's outermost atom lies at a depth of 0.0 Å for Co and 0.1 Å for Si", "note": "The lattice lengths are the unstrained crystal's, and the bare levels the strained film's.", "bare_work_function_eV": 5.03}, "fit": "3 cells of CoSi₂(110) on 1 of Sb₂S₃(101), with [1-10] along [010], in 61.5 Å² and 123 atoms; the film is strained by +2.3% and +0.6% in the plane and −1.1% along its normal", "values": {"electron_barrier_eV": 1.1, "hole_barrier_eV": 0.68, "work_of_separation_J_per_m2": 1.42, "shortest_distance_across_A": 2.14, "interface_dipole_eV": -0.55}, "standard_errors": {}, "definitions": {"electron_barrier_eV": "The substrate's conduction edge less the Fermi level.", "hole_barrier_eV": "The Fermi level less the substrate's valence edge.", "work_of_separation_J_per_m2": "The energy to part the interface into two relaxed slabs, with the film still strained.", "shortest_distance_across_A": "The shortest distance between an atom of the substrate and one of the film.", "interface_dipole_eV": "How far joining raises the film's levels against the substrate's, from where a common vacuum level puts them."}, "search": ["the learned potential PET-MAD, with D3's dispersion, relaxed 32 placings, and has a work of separation of 1.39 J/m² for this one", "Sb₂S₃ ends, before relaxing and in one cell of its face, in S, S at 1.3 Å, Sb at 1.7 Å, SbS at 2.1 Å", "CoSi₂ ends, before relaxing and in one cell of its face, in CoSi₂, CoSi₂ at 1.9 Å"], "other_endings": [], "bonding": "shortest distance across 2.14 Å (Si–S, the film's atom first); contacts within 1.17 times their covalent radii and 0.7 Å of both atoms' shortest: Si–S 4.9 per nm² at 2.14–2.22 Å, Co–S 3.3 per nm² at 2.25–2.32 Å, Co–Sb 4.9 per nm² at 2.52–2.93 Å, Si–Sb 3.3 per nm² at 2.55–2.80 Å", "structure": {"cell_A": [[3.839, 0.0, 0.0], [0.0, 16.026, 0.0], [0.0, 0.0, 50.4]], "symbols": "S S Sb S Sb Sb S Sb S S S S Sb S Sb Sb S Sb S S S S Sb S Sb Sb S Sb S S S S Sb S Sb Sb S Sb S S S S Sb S Sb Sb S Sb S S S S Sb S Sb Sb S Sb S S Co Si Si Co Si Si Co Si Si Co Si Si Co Si Si Co Si Si Co Si Si Co Si Si Co Si Si Co Si Si Co Si Si Co Si Si Co Si Si Co Si Si Co Si Si Co Si Si Co Si Si Co Si Si Co Si Si Co Si Si Co Si Si", "substrate_atoms": 60, "positions_from_the_learned_potential_A": [[2.88, 14.32, 6.81], [0.96, 11.51, 8.13], [0.96, 14.0, 8.39], [0.95, 8.05, 8.53], [2.87, 6.46, 8.88], [2.89, 10.73, 9.82], [0.96, 4.13, 9.9], [2.88, 2.11, 10.38], [2.88, 12.97, 10.78], [0.96, 0.45, 11.17], [2.87, 6.79, 11.34], [0.96, 10.22, 11.91], [0.95, 5.09, 12.16], [2.88, 3.07, 12.64], [0.96, 12.54, 12.74], [0.96, 0.81, 13.68], [2.88, 15.17, 13.81], [2.88, 9.3, 14.14], [2.88, 11.8, 14.46], [2.88, 6.21, 14.79], [0.96, 9.19, 15.8], [0.96, 3.59, 16.13], [0.96, 6.1, 16.46], [0.96, 0.22, 16.78], [2.88, 14.58, 16.92], [2.88, 2.83, 17.84], [0.96, 12.33, 17.92], [2.88, 10.3, 18.39], [2.88, 5.14, 18.73], [0.96, 8.61, 19.19], [2.88, 14.96, 19.42], [0.96, 2.4, 19.88], [0.96, 13.26, 20.21], [2.88, 11.23, 20.68], [0.96, 4.71, 20.76], [0.96, 8.98, 21.69], [2.88, 7.32, 21.83], [2.88, 1.44, 22.15], [2.88, 3.95, 22.47], [2.88, 14.38, 22.8], [0.96, 1.33, 23.82], [0.96, 11.76, 24.14], [0.96, 14.27, 24.47], [0.96, 8.39, 24.79], [2.88, 6.73, 24.93], [2.91, 10.92, 25.84], [0.94, 4.57, 25.82], [2.83, 2.14, 26.63], [2.91, 13.31, 26.75], [0.92, 0.62, 27.37], [2.85, 7.19, 27.42], [0.97, 10.58, 27.83], [0.95, 5.44, 28.06], [2.85, 3.43, 28.77], [0.99, 12.9, 28.63], [1.19, 1.82, 30.45], [0.41, 15.29, 30.9], [2.76, 9.31, 30.24], [2.95, 11.98, 30.43], [1.76, 6.89, 30.93], [0.98, 3.17, 43.59], [2.9, 1.94, 43.54], [2.9, 15.09, 43.54], [2.9, 0.5, 41.79], [0.98, 15.21, 41.79], [0.98, 1.82, 41.79], [0.98, 3.17, 39.94], [2.9, 1.86, 39.92], [2.9, 15.16, 39.92], [2.9, 0.5, 38.09], [0.98, 15.21, 38.09], [0.98, 1.81, 38.09], [0.98, 3.16, 36.26], [2.9, 1.86, 36.25], [2.89, 15.16, 36.25], [2.88, 0.5, 34.36], [0.96, 15.24, 34.47], [0.97, 1.83, 34.41], [0.92, 3.16, 32.57], [2.86, 1.89, 32.58], [2.94, 15.17, 32.62], [0.98, 13.86, 43.59], [2.9, 12.62, 43.54], [2.9, 9.75, 43.54], [2.9, 11.18, 41.79], [0.98, 9.87, 41.79], [0.98, 12.5, 41.79], [0.98, 13.85, 39.94], [2.9, 12.55, 39.92], [2.9, 9.82, 39.92], [2.9, 11.18, 38.09], [0.98, 9.87, 38.09], [0.98, 12.49, 38.09], [0.97, 13.84, 36.24], [2.9, 12.53, 36.22], [2.91, 9.85, 36.24], [2.91, 11.19, 34.29], [0.97, 9.86, 34.38], [1.01, 12.53, 34.34], [1.08, 13.99, 32.61], [2.95, 12.68, 32.58], [2.88, 9.69, 32.74], [0.98, 8.51, 43.59], [2.9, 7.28, 43.54], [2.9, 4.41, 43.54], [2.9, 5.84, 41.79], [0.98, 4.53, 41.79], [0.98, 7.16, 41.79], [0.98, 8.51, 39.94], [2.9, 7.21, 39.92], [2.9, 4.48, 39.92], [2.9, 5.84, 38.09], [0.98, 4.53, 38.09], [0.98, 7.15, 38.09], [0.99, 8.53, 36.21], [2.91, 7.22, 36.27], [2.9, 4.47, 36.26], [2.92, 5.84, 34.39], [0.98, 4.52, 34.42], [1.01, 7.14, 34.44], [0.91, 8.46, 32.39], [2.91, 7.19, 32.7], [2.86, 4.36, 32.69]], "relaxed_positions_A": [[2.88, 14.32, 6.81], [0.96, 11.51, 8.13], [0.96, 14.0, 8.39], [0.95, 8.05, 8.53], [2.87, 6.46, 8.88], [2.89, 10.73, 9.82], [0.96, 4.13, 9.9], [2.88, 2.11, 10.38], [2.88, 12.97, 10.78], [0.96, 0.45, 11.17], [2.87, 6.79, 11.34], [0.96, 10.22, 11.91], [0.95, 5.09, 12.16], [2.88, 3.07, 12.64], [0.96, 12.54, 12.74], [0.96, 0.81, 13.68], [2.88, 15.17, 13.81], [2.88, 9.3, 14.14], [2.88, 11.8, 14.46], [2.88, 6.21, 14.79], [0.96, 9.19, 15.8], [0.96, 3.59, 16.13], [0.96, 6.1, 16.46], [0.96, 0.22, 16.78], [2.88, 14.58, 16.92], [2.88, 2.83, 17.84], [0.96, 12.33, 17.92], [2.88, 10.3, 18.39], [2.88, 5.14, 18.73], [0.96, 8.61, 19.19], [2.88, 14.96, 19.42], [0.96, 2.4, 19.88], [0.96, 13.26, 20.21], [2.88, 11.23, 20.68], [0.96, 4.71, 20.76], [0.96, 8.98, 21.69], [2.88, 7.32, 21.83], [2.88, 1.44, 22.15], [2.88, 3.95, 22.47], [2.88, 14.38, 22.8], [0.96, 1.33, 23.82], [0.96, 11.76, 24.14], [0.96, 14.27, 24.47], [0.96, 8.39, 24.79], [2.88, 6.73, 24.93], [2.93, 10.89, 25.82], [0.93, 4.57, 25.83], [2.84, 2.17, 26.61], [2.91, 13.29, 26.76], [0.93, 0.64, 27.37], [2.84, 7.22, 27.4], [0.97, 10.57, 27.85], [0.93, 5.47, 28.06], [2.84, 3.5, 28.74], [0.97, 12.89, 28.62], [1.06, 1.82, 30.45], [0.42, 15.26, 30.9], [2.85, 9.18, 30.29], [2.94, 11.98, 30.52], [1.74, 6.83, 30.94], [0.98, 3.15, 43.63], [2.9, 1.92, 43.58], [2.9, 15.07, 43.57], [2.9, 0.48, 41.83], [0.98, 15.19, 41.83], [0.98, 1.8, 41.83], [0.98, 3.15, 39.98], [2.9, 1.85, 39.96], [2.9, 15.15, 39.96], [2.9, 0.48, 38.13], [0.98, 15.2, 38.13], [0.98, 1.79, 38.13], [0.98, 3.13, 36.27], [2.9, 1.81, 36.25], [2.89, 15.15, 36.27], [2.88, 0.46, 34.33], [0.96, 15.17, 34.47], [0.97, 1.8, 34.44], [0.94, 3.15, 32.59], [2.88, 1.87, 32.57], [2.94, 15.11, 32.61], [0.98, 13.84, 43.63], [2.9, 12.6, 43.58], [2.9, 9.73, 43.57], [2.9, 11.17, 41.83], [0.98, 9.85, 41.83], [0.98, 12.48, 41.83], [0.98, 13.84, 39.98], [2.9, 12.53, 39.96], [2.9, 9.8, 39.96], [2.9, 11.16, 38.13], [0.98, 9.85, 38.13], [0.98, 12.48, 38.13], [0.97, 13.83, 36.26], [2.9, 12.51, 36.26], [2.9, 9.82, 36.28], [2.91, 11.16, 34.35], [0.97, 9.82, 34.4], [1.0, 12.5, 34.39], [1.08, 13.91, 32.57], [2.96, 12.62, 32.65], [2.86, 9.68, 32.78], [0.98, 8.5, 43.63], [2.9, 7.26, 43.58], [2.9, 4.39, 43.57], [2.9, 5.82, 41.83], [0.98, 4.51, 41.83], [0.98, 7.14, 41.83], [0.98, 8.49, 39.98], [2.9, 7.19, 39.96], [2.9, 4.46, 39.96], [2.9, 5.82, 38.13], [0.98, 4.51, 38.13], [0.98, 7.13, 38.13], [0.99, 8.51, 36.24], [2.91, 7.19, 36.3], [2.9, 4.46, 36.29], [2.92, 5.83, 34.41], [0.99, 4.51, 34.45], [1.01, 7.14, 34.46], [0.89, 8.47, 32.34], [2.91, 7.16, 32.7], [2.87, 4.35, 32.73]], "largest_force_eV_per_A": 0.076}, "notes_on_the_results": {"warnings": ["The joined cell has rearranged, moving an atom of S in Sb₂S₃ by 2.9 Å, and another search could end elsewhere.", "The crystals have begun to react or mix, and the values include that. These atoms have lost at least half of their shortest bonds to their own crystal, and are bonded to the other: 1 S of Sb₂S₃ (from Sb to Si)."]}, "run_times": ["structure search with the learned potential PET-MAD and D3 (123 atoms): 240 s on 16 vCPUs (Intel Xeon).", "r²SCAN+rVV10 potentials and edges of a bulk crystal in our DFT code (20 atoms): 6 s on 16 vCPUs (AMD EPYC).", "HSE06 band edges of a bulk crystal in our DFT code (20 atoms): 18 s on 16 vCPUs (AMD EPYC).", "r²SCAN+rVV10 relaxation of a slab in our DFT code, 3 runs (60 to 123 atoms): 56 to 419 s each on 16 vCPUs (AMD EPYC).", "r²SCAN+rVV10 single point of a slab in our DFT code, 3 runs (60 to 123 atoms): 26 to 199 s each on 16 vCPUs (AMD EPYC)."]}